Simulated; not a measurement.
{"material": "P-4m2 CdZnTe₂(001) [zincblende (100)] on R-3m LaCuO₂(01-12)", "family": "junctions of semiconductors and insulators", "design": {"substrate": "LaCuO2", "film": "CdZnTe2", "fit": 1}, "method": "One abrupt interface between two stoichiometric slabs in vacuum, at 0 K, with the film strained to the substrate. Indices are on the axes of each space group's standard setting. Each crystal was relaxed beforehand in r²SCAN+rVV10 in VASP. The learned potential PET-MAD ranked its faces and endings, and with D3 chose the arrangement, and but for magnetic metals and some other magnets set the film's thinning and inner displacements and each slab's far face, which DFT holds as they are. r²SCAN+rVV10 in our DFT code (PAW, 480 eV, dipole correction) relaxed up to 6 Å on each side of the interface, and the same atoms of each slab alone, for up to three pairs of endings. The values are those of the pair with the highest work of separation less the cost of its two cuts, which is the potential's less what the bare slabs gain in DFT. Band edges are those of the unstrained bulk crystals in HSE06, plus any spin–orbit shift from r²SCAN in VASP, lined up by the atoms' potentials in each slab's middle, and followed to the interface along any field there.", "check_against_measurements": {"summary": "The valence offsets were compared with published measurements on 103 pairs, whatever face was measured, and the conduction offsets on 40, many of them derived from measured gaps. They were 0.91 and 0.93 eV off (root mean square). Half of the valence offsets were within 0.38 eV, but 19 missed by over 1 eV, and the worst by 3.9 eV. Sorted afterwards, those with a face that is said to be made neutral by a partly filled plane, or with a warning of a field, did no better than predicting no change, and those with a gap of over 6 eV were about 1.2 eV off. The work and the dipole are unchecked. About a fifth of the library was added after this comparison: most of its magnets, ordered alloys and semimetals, every crystal of over 24 atoms, and those with Pr, Nd or a noble gas.", "properties": {"valence offset": {"bar": "missed, with a mean error in a change of 0.92 eV, against a bar of 0.35 and 1.76 for predicting no change", "least_change_taken_as_resolved": "0.95 eV"}, "conduction offset": {"bar": "missed, with a mean error in a change of 0.70 eV, against a bar of 0.35 and 1.42 for predicting no change", "least_change_taken_as_resolved": "0.95 eV"}}}, "warnings": ["Under this face, CdZnTe₂'s ordered cell has planes with unlike shares of Cd and Zn, where a random alloy's are alike. So its bare levels and the values belong to this ordering and ending, and needn't be the alloy's.", "CdZnTe₂ is a small ordered cell, which stands for a crystal whose mixed atoms are usually disordered. Its gap and band edges may differ from a random one's by a few tenths of an eV.", "Nothing tests how far the two crystals would react in time, or whether this interface could be grown. Other faces, endings or oxygen contents can give very different values."], "caution": "Some of these results are doubtful; see the notes after them.", "substrate": {"formula": "LaCuO2", "space_group": "R-3m", "lattice_lengths_A": [3.832, 3.832, 16.906], "face": "(01-12)", "cells_in_the_ending": 1, "outer_planes_before_relaxing": "O, LaCu at 0.7 Å, O at 1.3 Å", "on_the_relaxed_bare_face": "each element's outermost atom lies at a depth of 0.0 Å for O, 0.5 Å for La and 0.6 Å for Cu", "hse06_gap_eV": 3.82, "r2scan_rvv10_gap_without_spin_orbit_coupling_eV": 2.72, "spin_orbit_coupling_included": true, "bare_ionisation_energy_eV": 5.32, "bare_electron_affinity_eV": 1.5}, "film": {"formula": "CdZnTe2", "space_group": "P-4m2", "lattice_lengths_A": [4.431, 4.431, 6.381], "face": "(001)", "cells_in_the_ending": 2, "outer_planes_before_relaxing": "Zn, Te₂ at 1.5 Å", "on_the_relaxed_bare_face": "each element's outermost atom lies at a depth of 0.0 Å for Zn, 0.0 Å for Te and 1.8 Å for Cd", "note": "The lattice lengths are the unstrained crystal's, and the bare levels the strained film's.", "hse06_gap_eV": 1.53, "r2scan_rvv10_gap_without_spin_orbit_coupling_eV": 1.36, "spin_orbit_coupling_included": true, "bare_ionisation_energy_eV": 5.17, "bare_electron_affinity_eV": 3.64}, "fit": "6 cells of CdZnTe₂(001) on 5 of LaCuO₂(01-12), with [1-10] along [01-1-1], in 116.0 Å² and 216 atoms; the film is strained by +1.9% and −3.4% in the plane and +0.9% along its normal", "values": {"valence_offset_eV": 1.55, "conduction_offset_eV": -0.74, "work_of_separation_J_per_m2": 0.73, "shortest_distance_across_A": 1.96, "interface_dipole_eV": 1.4, "alignment": "straddling (type I), with the lower conduction edge in CdZnTe₂ and the higher valence edge in CdZnTe₂"}, "standard_errors": {}, "definitions": {"valence_offset_eV": "The film's valence edge less the substrate's.", "conduction_offset_eV": "The film's conduction edge less the substrate's.", "work_of_separation_J_per_m2": "The energy to part the interface into two relaxed slabs, with the film still strained.", "shortest_distance_across_A": "The shortest distance between an atom of the substrate and one of the film.", "interface_dipole_eV": "How far joining raises the film's levels against the substrate's, from where a common vacuum level puts them."}, "search": ["the learned potential PET-MAD, with D3's dispersion, relaxed 32 placings, and has a work of separation of 0.75 J/m² for this one", "LaCuO₂ ends, before relaxing and in one cell of its face, in O, LaCu at 0.7 Å, O at 1.3 Å", "CdZnTe₂(001) is made neutral by a partly filled outer plane, and ends, before relaxing and in 2 cells of its face, in Zn, Te₂ at 1.5 Å", "CdZnTe₂'s indices are on its ordered cell's axes, and its (001) is the (100) face of its parent zincblende"], "other_endings": [], "bonding": "shortest distance across 1.96 Å (Zn–O, the film's atom first); contacts within 1.17 times their covalent radii and 0.7 Å of both atoms' shortest: Zn–O 2.6 per nm² at 1.96–2.00 Å, Zn–Cu 0.9 per nm² at 2.64 Å, Te–La 5.2 per nm² at 3.42–4.00 Å", "structure": {"cell_A": [[0.0, 6.054, 0.0], [-19.159, 0.0, 0.0], [0.0, 0.0, 56.0]], "symbols": "O La Cu O O La Cu O O La Cu O O La Cu O O La Cu O O La Cu O O La Cu O O La Cu O O La Cu O O La Cu O O La Cu O O La Cu O O La Cu O O La Cu O O La Cu O O La Cu O O La Cu O O La Cu O O La Cu O O La Cu O O La Cu O O La Cu O O La Cu O O La Cu O O La Cu O O La Cu O O La Cu O O La Cu O O La Cu O O La Cu O Zn Te Te Cd Cd Te Te Zn Zn Te Te Cd Cd Te Te Zn Zn Te Te Cd Cd Te Te Zn Zn Te Te Cd Cd Te Te Zn Zn Te Te Cd Cd Te Te Zn Zn Te Te Cd Cd Te Te Zn Zn Te Te Cd Cd Te Te Zn Zn Te Te Cd Cd Te Te Zn Zn Te Te Cd Cd Te Te Zn Zn Te Te Cd Cd Te Te Zn Zn Te Te Cd Cd Te Te Zn Zn Te Te Cd Cd Te Te Zn", "substrate_atoms": 120, "positions_from_the_learned_potential_A": [[-15.32, 4.65, 7.1], [-13.41, 5.85, 7.58], [-15.32, 2.96, 7.68], [-11.49, 1.24, 8.18], [-13.41, 5.86, 9.93], [-15.33, 1.18, 10.58], [-13.41, 4.19, 10.6], [-13.41, 2.51, 11.25], [-15.33, 1.06, 13.01], [-13.41, 2.42, 13.67], [-15.33, 5.44, 13.67], [-11.5, 3.77, 14.33], [-13.41, 2.28, 16.1], [-15.33, 3.63, 16.76], [-13.41, 0.6, 16.76], [-13.41, 4.98, 17.42], [-15.33, 3.55, 19.21], [-13.41, 4.96, 19.81], [-15.33, 1.89, 19.93], [-11.47, 0.19, 20.55], [-13.39, 4.64, 22.19], [-15.28, 5.91, 22.92], [-13.41, 2.88, 22.45], [-13.43, 1.17, 22.84], [-11.49, 4.65, 7.1], [-9.58, 5.85, 7.58], [-11.49, 2.96, 7.68], [-7.66, 1.24, 8.18], [-9.57, 5.86, 9.93], [-11.5, 1.18, 10.58], [-9.58, 4.19, 10.6], [-9.58, 2.51, 11.25], [-11.5, 1.06, 13.01], [-9.58, 2.42, 13.67], [-11.5, 5.44, 13.67], [-7.66, 3.77, 14.33], [-9.58, 2.28, 16.1], [-11.5, 3.63, 16.76], [-9.58, 0.6, 16.76], [-9.58, 4.98, 17.42], [-11.51, 3.54, 19.19], [-9.59, 4.91, 19.82], [-11.49, 1.89, 19.92], [-7.67, 0.21, 20.51], [-9.56, 4.74, 22.2], [-11.54, 5.99, 22.95], [-9.61, 3.01, 22.68], [-9.66, 1.37, 23.46], [-7.66, 4.65, 7.1], [-5.74, 5.85, 7.58], [-7.66, 2.96, 7.68], [-3.83, 1.24, 8.18], [-5.74, 5.86, 9.93], [-7.66, 1.18, 10.58], [-5.74, 4.19, 10.6], [-5.75, 2.51, 11.25], [-7.66, 1.06, 13.01], [-5.75, 2.42, 13.67], [-7.66, 5.44, 13.67], [-3.83, 3.77, 14.33], [-5.75, 2.28, 16.1], [-7.66, 3.63, 16.76], [-5.75, 0.6, 16.76], [-5.75, 4.98, 17.42], [-7.66, 3.56, 19.18], [-5.75, 4.92, 19.82], [-7.66, 1.9, 19.87], [-3.84, 0.21, 20.56], [-5.81, 4.72, 22.2], [-7.65, 0.07, 22.88], [-5.77, 2.98, 22.63], [-5.72, 1.29, 23.15], [-3.83, 4.65, 7.1], [-1.91, 5.85, 7.58], [-3.83, 2.96, 7.68], [-19.15, 1.24, 8.18], [-1.91, 5.86, 9.93], [-3.83, 1.18, 10.58], [-1.91, 4.19, 10.6], [-1.92, 2.51, 11.25], [-3.83, 1.06, 13.01], [-1.92, 2.42, 13.67], [-3.83, 5.44, 13.67], [-0.0, 3.77, 14.33], [-1.92, 2.28, 16.1], [-3.83, 3.63, 16.76], [-1.92, 0.6, 16.76], [-1.92, 4.98, 17.42], [-3.79, 3.57, 19.21], [-1.91, 5.0, 19.83], [-3.82, 1.91, 19.91], [-19.13, 0.29, 20.62], [-1.81, 4.86, 22.25], [-3.91, 6.01, 22.93], [-1.9, 3.12, 22.64], [-2.08, 1.47, 23.33], [-19.16, 4.65, 7.1], [-17.24, 5.85, 7.58], [-19.15, 2.96, 7.68], [-15.32, 1.24, 8.18], [-17.24, 5.86, 9.93], [-19.16, 1.18, 10.58], [-17.24, 4.19, 10.6], [-17.24, 2.51, 11.25], [-19.16, 1.06, 13.01], [-17.24, 2.42, 13.67], [0.0, 5.44, 13.67], [-15.33, 3.77, 14.33], [-17.24, 2.28, 16.1], [0.0, 3.63, 16.76], [-17.24, 0.6, 16.76], [-17.24, 4.98, 17.42], [-0.02, 3.59, 19.2], [-17.25, 4.93, 19.83], [-19.16, 1.96, 19.95], [-15.37, 0.19, 20.55], [-17.34, 4.73, 22.23], [-19.13, 0.11, 22.99], [-17.22, 3.01, 22.78], [-17.06, 1.36, 23.58], [-18.77, 5.47, 48.9], [-17.01, 1.11, 48.89], [-14.14, 3.77, 48.89], [-18.78, 2.44, 47.08], [-15.58, 5.47, 47.11], [-13.98, 0.91, 45.34], [-17.18, 3.96, 45.34], [-18.77, 5.46, 43.87], [-15.58, 2.44, 43.87], [-17.18, 0.92, 42.39], [-13.98, 3.95, 42.39], [-18.77, 2.44, 40.65], [-15.58, 5.46, 40.65], [-13.98, 0.92, 38.91], [-17.18, 3.95, 38.91], [-18.77, 5.46, 37.43], [-15.58, 2.44, 37.43], [-17.18, 0.92, 35.95], [-13.98, 3.95, 35.95], [-18.77, 2.44, 34.21], [-15.58, 5.46, 34.21], [-13.98, 0.92, 32.47], [-17.18, 3.95, 32.47], [-18.77, 5.46, 30.99], [-15.58, 2.44, 30.99], [-17.17, 0.94, 29.56], [-13.98, 3.93, 29.52], [-18.69, 2.59, 27.86], [-15.64, 5.4, 27.84], [-14.08, 0.8, 26.03], [-17.35, 4.19, 25.94], [-16.15, 2.1, 25.18], [-12.39, 5.47, 48.9], [-10.63, 1.11, 48.89], [-7.76, 3.77, 48.89], [-12.39, 2.44, 47.08], [-9.2, 5.47, 47.11], [-7.6, 0.91, 45.34], [-10.79, 3.96, 45.34], [-12.39, 5.46, 43.87], [-9.19, 2.44, 43.87], [-10.79, 0.92, 42.39], [-7.6, 3.95, 42.39], [-12.39, 2.44, 40.65], [-9.19, 5.46, 40.65], [-7.6, 0.92, 38.91], [-10.79, 3.95, 38.91], [-12.39, 5.46, 37.43], [-9.19, 2.44, 37.43], [-10.79, 0.92, 35.95], [-7.6, 3.95, 35.95], [-12.39, 2.44, 34.21], [-9.19, 5.46, 34.21], [-7.6, 0.92, 32.47], [-10.79, 3.95, 32.47], [-12.39, 5.46, 30.99], [-9.19, 2.44, 30.99], [-10.85, 0.96, 29.49], [-7.55, 3.91, 29.51], [-12.47, 2.46, 27.68], [-9.26, 5.39, 27.85], [-7.45, 0.71, 26.2], [-10.88, 4.05, 25.94], [-9.33, 2.14, 25.24], [-6.0, 5.47, 48.9], [-4.24, 1.11, 48.89], [-1.37, 3.77, 48.89], [-6.0, 2.44, 47.08], [-2.81, 5.47, 47.11], [-1.21, 0.91, 45.34], [-4.4, 3.96, 45.34], [-6.0, 5.46, 43.87], [-2.81, 2.44, 43.87], [-4.4, 0.92, 42.39], [-1.21, 3.95, 42.39], [-6.0, 2.44, 40.65], [-2.81, 5.46, 40.65], [-1.21, 0.92, 38.91], [-4.4, 3.95, 38.91], [-6.0, 5.46, 37.43], [-2.81, 2.44, 37.43], [-4.4, 0.92, 35.95], [-1.21, 3.95, 35.95], [-6.0, 2.44, 34.21], [-2.81, 5.46, 34.21], [-1.21, 0.92, 32.47], [-4.4, 3.95, 32.47], [-6.0, 5.46, 30.99], [-2.81, 2.44, 30.99], [-4.4, 0.93, 29.49], [-1.23, 3.96, 29.57], [-5.89, 2.52, 27.68], [-2.85, 5.39, 27.77], [-0.85, 0.67, 26.32], [-4.24, 3.92, 25.8], [-2.4, 2.26, 25.13]], "relaxed_positions_A": [[-15.32, 4.65, 7.1], [-13.41, 5.85, 7.58], [-15.32, 2.96, 7.68], [-11.49, 1.24, 8.18], [-13.41, 5.86, 9.93], [-15.33, 1.18, 10.58], [-13.41, 4.19, 10.6], [-13.41, 2.51, 11.25], [-15.33, 1.06, 13.01], [-13.41, 2.42, 13.67], [-15.33, 5.44, 13.67], [-11.5, 3.77, 14.33], [-13.41, 2.28, 16.1], [-15.33, 3.63, 16.76], [-13.41, 0.6, 16.76], [-13.41, 4.98, 17.42], [-15.33, 3.54, 19.22], [-13.41, 4.95, 19.82], [-15.34, 1.88, 19.94], [-11.47, 0.19, 20.56], [-13.39, 4.62, 22.21], [-15.28, 5.89, 22.92], [-13.43, 2.88, 22.48], [-13.43, 1.16, 22.85], [-11.49, 4.65, 7.1], [-9.58, 5.85, 7.58], [-11.49, 2.96, 7.68], [-7.66, 1.24, 8.18], [-9.57, 5.86, 9.93], [-11.5, 1.18, 10.58], [-9.58, 4.19, 10.6], [-9.58, 2.51, 11.25], [-11.5, 1.06, 13.01], [-9.58, 2.42, 13.67], [-11.5, 5.44, 13.67], [-7.66, 3.77, 14.33], [-9.58, 2.28, 16.1], [-11.5, 3.63, 16.76], [-9.58, 0.6, 16.76], [-9.58, 4.98, 17.42], [-11.51, 3.53, 19.2], [-9.59, 4.9, 19.83], [-11.5, 1.88, 19.93], [-7.67, 0.21, 20.52], [-9.55, 4.72, 22.22], [-11.54, 5.99, 22.95], [-9.6, 3.01, 22.73], [-9.66, 1.36, 23.5], [-7.66, 4.65, 7.1], [-5.74, 5.85, 7.58], [-7.66, 2.96, 7.68], [-3.83, 1.24, 8.18], [-5.74, 5.86, 9.93], [-7.66, 1.18, 10.58], [-5.74, 4.19, 10.6], [-5.75, 2.51, 11.25], [-7.66, 1.06, 13.01], [-5.75, 2.42, 13.67], [-7.66, 5.44, 13.67], [-3.83, 3.77, 14.33], [-5.75, 2.28, 16.1], [-7.66, 3.63, 16.76], [-5.75, 0.6, 16.76], [-5.75, 4.98, 17.42], [-7.66, 3.54, 19.19], [-5.75, 4.91, 19.83], [-7.66, 1.89, 19.88], [-3.84, 0.21, 20.56], [-5.81, 4.7, 22.22], [-7.64, 0.06, 22.88], [-5.77, 2.97, 22.66], [-5.71, 1.28, 23.17], [-3.83, 4.65, 7.1], [-1.91, 5.85, 7.58], [-3.83, 2.96, 7.68], [-19.15, 1.24, 8.18], [-1.91, 5.86, 9.93], [-3.83, 1.18, 10.58], [-1.91, 4.19, 10.6], [-1.92, 2.51, 11.25], [-3.83, 1.06, 13.01], [-1.92, 2.42, 13.67], [-3.83, 5.44, 13.67], [0.0, 3.77, 14.33], [-1.92, 2.28, 16.1], [-3.83, 3.63, 16.76], [-1.92, 0.6, 16.76], [-1.92, 4.98, 17.42], [-3.79, 3.56, 19.22], [-1.9, 4.99, 19.83], [-3.82, 1.9, 19.93], [-19.13, 0.29, 20.63], [-1.81, 4.83, 22.26], [-3.91, 6.0, 22.93], [-1.9, 3.11, 22.7], [-2.08, 1.45, 23.35], [-19.16, 4.65, 7.1], [-17.24, 5.85, 7.58], [-19.15, 2.96, 7.68], [-15.32, 1.24, 8.18], [-17.24, 5.86, 9.93], [-19.16, 1.18, 10.58], [-17.24, 4.19, 10.6], [-17.24, 2.51, 11.25], [-19.16, 1.06, 13.01], [-17.24, 2.42, 13.67], [0.0, 5.44, 13.67], [-15.33, 3.77, 14.33], [-17.24, 2.28, 16.1], [0.0, 3.63, 16.76], [-17.24, 0.6, 16.76], [-17.24, 4.98, 17.42], [-0.03, 3.58, 19.21], [-17.25, 4.92, 19.84], [-19.16, 1.95, 19.96], [-15.37, 0.18, 20.56], [-17.35, 4.7, 22.24], [-19.13, 0.1, 22.98], [-17.22, 2.99, 22.81], [-17.06, 1.35, 23.61], [-18.77, 5.46, 48.93], [-17.01, 1.1, 48.92], [-14.14, 3.76, 48.92], [-18.77, 2.42, 47.11], [-15.58, 5.45, 47.14], [-13.98, 0.89, 45.37], [-17.17, 3.94, 45.36], [-18.77, 5.45, 43.9], [-15.58, 2.42, 43.9], [-17.17, 0.91, 42.42], [-13.98, 3.93, 42.42], [-18.77, 2.42, 40.68], [-15.58, 5.45, 40.68], [-13.98, 0.91, 38.94], [-17.17, 3.93, 38.94], [-18.77, 5.45, 37.46], [-15.58, 2.42, 37.46], [-17.17, 0.91, 35.98], [-13.98, 3.93, 35.98], [-18.77, 2.42, 34.24], [-15.58, 5.45, 34.24], [-13.98, 0.91, 32.5], [-17.17, 3.93, 32.5], [-18.77, 5.45, 31.02], [-15.58, 2.42, 31.02], [-17.17, 0.93, 29.58], [-13.99, 3.92, 29.55], [-18.68, 2.57, 27.89], [-15.63, 5.4, 27.85], [-14.06, 0.79, 26.05], [-17.35, 4.16, 25.96], [-16.14, 2.07, 25.2], [-12.39, 5.46, 48.93], [-10.62, 1.1, 48.92], [-7.75, 3.76, 48.92], [-12.39, 2.42, 47.11], [-9.19, 5.45, 47.14], [-7.59, 0.89, 45.37], [-10.79, 3.94, 45.36], [-12.38, 5.45, 43.9], [-9.19, 2.42, 43.9], [-10.79, 0.91, 42.42], [-7.59, 3.93, 42.42], [-12.38, 2.42, 40.68], [-9.19, 5.45, 40.68], [-7.59, 0.91, 38.94], [-10.79, 3.93, 38.94], [-12.38, 5.45, 37.46], [-9.19, 2.42, 37.46], [-10.79, 0.91, 35.98], [-7.59, 3.93, 35.98], [-12.38, 2.42, 34.24], [-9.19, 5.45, 34.24], [-7.59, 0.91, 32.5], [-10.79, 3.93, 32.5], [-12.38, 5.45, 31.02], [-9.19, 2.42, 31.02], [-10.85, 0.95, 29.51], [-7.56, 3.9, 29.53], [-12.47, 2.45, 27.71], [-9.26, 5.39, 27.87], [-7.43, 0.7, 26.23], [-10.87, 4.02, 25.96], [-9.31, 2.13, 25.26], [-6.0, 5.46, 48.93], [-4.24, 1.1, 48.92], [-1.37, 3.76, 48.92], [-6.0, 2.42, 47.11], [-2.81, 5.45, 47.14], [-1.21, 0.89, 45.37], [-4.4, 3.94, 45.36], [-6.0, 5.45, 43.9], [-2.8, 2.42, 43.9], [-4.4, 0.91, 42.42], [-1.21, 3.93, 42.42], [-6.0, 2.42, 40.68], [-2.8, 5.45, 40.68], [-1.21, 0.91, 38.94], [-4.4, 3.93, 38.94], [-6.0, 5.45, 37.46], [-2.8, 2.42, 37.46], [-4.4, 0.91, 35.98], [-1.21, 3.93, 35.98], [-6.0, 2.42, 34.24], [-2.8, 5.45, 34.24], [-1.21, 0.91, 32.5], [-4.4, 3.93, 32.5], [-6.0, 5.45, 31.02], [-2.8, 2.42, 31.02], [-4.4, 0.92, 29.52], [-1.23, 3.95, 29.58], [-5.9, 2.51, 27.73], [-2.86, 5.38, 27.8], [-0.86, 0.66, 26.34], [-4.26, 3.91, 25.82], [-2.4, 2.27, 25.15]], "largest_force_eV_per_A": 0.042}, "notes_on_the_results": {"known_limit": "Our DFT code often warns that a k-mesh, which is shifted off Γ, lacks the crystal's symmetry. For 107 bulk crystals with that warning, the HSE06 gaps were within 0.1 eV of VASP's. Its effect on the slabs is untested. ", "warnings": ["CdZnTe₂'s bare levels, and so the dipole, are those of its partly filled plane, and may be far from a real surface's. So may the line-up, where the crystals hardly bond.", "Alone, the slab of CdZnTe₂ has rearranged, moving an atom of Zn by 1.4 Å. Its bare levels are that slab's, and the work is measured against it."]}, "run_times": ["structure search with the learned potential PET-MAD and D3 (216 atoms): 206 s on 16 vCPUs (Intel Xeon).", "r²SCAN+rVV10 potentials and edges of a bulk crystal in our DFT code, 2 runs (4 atoms): 5 to 9 s each on 16 vCPUs (AMD EPYC, Intel Xeon).", "HSE06 band edges of a bulk crystal in our DFT code, 2 runs (4 atoms): 7 to 8 s each on 16 vCPUs (AMD EPYC).", "r²SCAN+rVV10 relaxation of a slab in our DFT code (216 atoms): 559 s on 60 vCPUs (Intel Xeon).", "r²SCAN+rVV10 single point of a slab in our DFT code (216 atoms): 429 s on 60 vCPUs (Intel Xeon).", "r²SCAN+rVV10 relaxation of a slab in our DFT code, 2 runs (96 to 120 atoms): 177 to 301 s each on 16 vCPUs (Intel Xeon).", "r²SCAN+rVV10 single point of a slab in our DFT code, 2 runs (96 to 120 atoms): 100 to 494 s each on 16 vCPUs (AMD EPYC, Intel Xeon)."]}